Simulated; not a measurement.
{"material": "Fm-3m LaS(100) on P2₁/c As₂S₃(010)", "family": "metals on semiconductors and insulators", "design": {"substrate": "As2S3", "film": "LaS", "fit": 1}, "method": "One abrupt interface between two stoichiometric slabs in vacuum, at 0 K, with the film strained to the substrate. Indices are on the axes of each space group's standard setting. Each crystal was relaxed beforehand in r²SCAN+rVV10 in VASP. The learned potential PET-MAD ranked its faces and endings, and with D3 chose the arrangement, and but for magnetic metals and some other magnets set the film's thinning and inner displacements and each slab's far face, which DFT holds as they are. r²SCAN+rVV10 in our DFT code (PAW, 480 eV, dipole correction) relaxed up to 6 Å on each side of the interface, and the same atoms of each slab alone, for up to three pairs of endings. The values are those of the pair with the highest work of separation less the cost of its two cuts, which is the potential's less what the bare slabs gain in DFT. Band edges are those of the unstrained bulk crystals in HSE06, plus any spin–orbit shift from r²SCAN in VASP, lined up by the atoms' potentials in each slab's middle, and followed to the interface along any field there.", "check_against_measurements": {"summary": "The barriers were compared with published measurements on 249 pairs, whatever face was measured and with a pair's two barriers related by its measured gap, and were 0.45 eV off for electrons and 0.53 for holes (root mean square), with the largest misses on wide gaps. Their differences between two substrates under one metal beat predicting none, though for electrons only narrowly without the gaps of over 5 eV, but those between two metals on one substrate didn't: they were 0.44 eV off against 0.38, though 70% of those measured at 0.2 eV or more had the right sign. The works were compared with those of 62 pairs, mostly from liquid drops on ceramics or glass and then raised by 28% (the median by which the solid metals' calculated surface energies exceed their liquids' measured surface tensions), and were 0.76 J/m² too high on average, most of all on nitrides, SiC and diamond, and their differences were worse than predicting none (1.04 against 0.54 J/m²). The dipole is unchecked. Where two metals' barriers were calculated to differ by 0.65 eV or more, the measured difference was typically a third of that, so a ranking of metals is the calculation's, and may not hold in real contacts. The 25 electron barriers that were calculated at 0.6 eV or less, with 1.5 eV or more for holes, were 0.5 eV too low on average. About a fifth of the library was added after this comparison: most of its magnets, ordered alloys and semimetals, every crystal of over 24 atoms, and those with Pr, Nd or a noble gas. Eleven electron barriers with those metals, seven of them Cr's, were then 0.77 eV off, or 0.43 without Cr on BN, which was 2.2 eV too low. Three more were stopped unfinished.", "properties": {"electron barrier": {"bar": "missed, with an error in a change of substrate of 0.63 eV, against a bar of 0.40 and 1.31 for predicting no change", "least_change_taken_as_resolved": "0.65 eV"}, "hole barrier": {"bar": "missed, with an error in a change of substrate of 0.80 eV, against a bar of 0.40 and 1.71 for predicting no change", "least_change_taken_as_resolved": "0.8 eV"}}, "failed": {"a barrier's change between two metals on one substrate": "an error of 0.44 eV, against a bar of 0.40 and 0.38 for predicting no change", "work of separation": "an error in a change of 1.04 J/m², against a bar of 0.45 and 0.54 for predicting no change"}}, "warnings": ["Nothing tests how far the two crystals would react in time, or whether this interface could be grown. Other faces, endings or oxygen contents can give very different values."], "caution": "Some of these results are doubtful; see the notes after them.", "substrate": {"formula": "As2S3", "space_group": "P2_1/c", "lattice_lengths_A": [4.258, 9.609, 12.206], "face": "(010)", "cells_in_the_ending": 1, "outer_planes_before_relaxing": "S₂, As₂S at 0.9 Å, As₂S at 2.0 Å, S₂ at 2.7 Å", "on_the_relaxed_bare_face": "each element's outermost atom lies at a depth of 0.0 Å for S and 0.7 Å for As", "hse06_gap_eV": 2.7, "r2scan_rvv10_gap_without_spin_orbit_coupling_eV": 2.06, "spin_orbit_coupling_included": true, "bare_ionisation_energy_eV": 6.29, "bare_electron_affinity_eV": 3.59}, "film": {"formula": "LaS", "space_group": "Fm-3m", "lattice_lengths_A": [5.866, 5.866, 5.866], "face": "(100)", "cells_in_the_ending": 1, "outer_planes_before_relaxing": "LaS, LaS at 2.9 Å", "on_the_relaxed_bare_face": "each element's outermost atom lies at a depth of 0.0 Å for S and 0.3 Å for La", "note": "The lattice lengths are the unstrained crystal's, and the bare levels the strained film's.", "bare_work_function_eV": 2.09}, "fit": "9 cells of LaS(100) on 3 of As₂S₃(010), with [011] along [001], in 146.5 Å² and 192 atoms; the film is strained by −1.3% and −4.1% in the plane and +1.0% along its normal", "values": {"electron_barrier_eV": 1.58, "hole_barrier_eV": 1.12, "work_of_separation_J_per_m2": 1.46, "shortest_distance_across_A": 2.76, "interface_dipole_eV": -3.08}, "standard_errors": {}, "definitions": {"electron_barrier_eV": "The substrate's conduction edge less the Fermi level.", "hole_barrier_eV": "The Fermi level less the substrate's valence edge.", "work_of_separation_J_per_m2": "The energy to part the interface into two relaxed slabs, with the film still strained.", "shortest_distance_across_A": "The shortest distance between an atom of the substrate and one of the film.", "interface_dipole_eV": "How far joining raises the film's levels against the substrate's, from where a common vacuum level puts them."}, "search": ["the learned potential PET-MAD, with D3's dispersion, relaxed 32 placings, and has a work of separation of 1.39 J/m² for this one", "As₂S₃ ends, before relaxing and in one cell of its face, in S₂, As₂S at 0.9 Å, As₂S at 2.0 Å, S₂ at 2.7 Å", "LaS ends, before relaxing and in one cell of its face, in LaS, LaS at 2.9 Å"], "other_endings": [], "bonding": "shortest distance across 2.76 Å (La–S, the film's atom first); contacts within 1.17 times their covalent radii and 0.7 Å of both atoms' shortest: La–S 13.6 per nm² at 2.76–3.16 Å, La–As 6.1 per nm² at 3.10–3.53 Å", "structure": {"cell_A": [[4.169, 11.472, 0.0], [-12.773, 0.0, 0.0], [0.0, 0.0, 43.2]], "symbols": "S S As As S S As As S S S S As As S S As As S S S S As As S S As As S S S S As As S S As As S S S S As As S S As As S S S S As As S S As As S S S S As As S S As As S S S S As As S S As As S S S S As As S S As As S S S S As As S S As As S S S S As As S S As As S S S S As As S S As As S S La S La S La S La S La S La S La S La S La S La S La S La S La S La S La S La S La S La S La S La S La S La S La S La S La S La S La S La S La S La S La S La S La S La S La S La S", "substrate_atoms": 120, "positions_from_the_learned_potential_A": [[-8.41, 9.72, 6.98], [-8.36, 4.65, 7.07], [-6.92, 11.31, 7.65], [-6.85, 3.08, 7.75], [-6.05, 7.18, 7.98], [-8.14, 1.44, 8.7], [-4.77, 8.82, 8.95], [-4.75, 5.61, 9.01], [-6.29, 10.38, 9.6], [-6.23, 4.01, 9.73], [-6.49, 7.48, 11.78], [-6.44, 1.14, 11.96], [-7.96, 5.89, 12.51], [-7.95, 2.69, 12.64], [-4.59, 10.07, 12.78], [-6.67, 4.33, 13.62], [-5.86, 8.43, 13.76], [-5.79, 0.15, 13.88], [-4.35, 6.88, 14.43], [-4.32, 1.75, 14.61], [-8.54, 9.72, 16.59], [-8.51, 4.6, 16.77], [-7.07, 11.32, 17.32], [-7.0, 3.04, 17.44], [-6.19, 7.14, 17.59], [-8.27, 1.4, 18.42], [-4.92, 8.78, 18.56], [-4.9, 5.58, 18.69], [-6.43, 10.33, 19.24], [-6.37, 3.99, 19.42], [-6.96, 6.9, 21.49], [-7.51, 2.62, 22.22], [-9.08, 6.2, 21.55], [-9.36, 3.86, 22.39], [-6.0, 9.88, 23.46], [-8.89, 5.24, 24.15], [-7.33, 7.99, 23.51], [-7.03, 2.21, 24.34], [-5.87, 6.74, 24.65], [-5.13, 3.51, 24.56], [-4.15, 9.72, 6.98], [-4.1, 4.65, 7.07], [-2.66, 11.31, 7.65], [-2.59, 3.08, 7.75], [-1.79, 7.18, 7.98], [-3.88, 1.44, 8.7], [-0.51, 8.82, 8.95], [-0.49, 5.61, 9.01], [-2.03, 10.38, 9.6], [-1.97, 4.01, 9.73], [-2.23, 7.48, 11.78], [-2.18, 1.14, 11.96], [-3.71, 5.89, 12.51], [-3.69, 2.69, 12.64], [-0.33, 10.07, 12.78], [-2.42, 4.33, 13.62], [-1.6, 8.43, 13.76], [-1.53, 0.15, 13.88], [-0.09, 6.88, 14.43], [-0.06, 1.75, 14.61], [-4.29, 9.72, 16.59], [-4.25, 4.6, 16.77], [-2.81, 11.32, 17.32], [-2.74, 3.04, 17.44], [-1.93, 7.14, 17.59], [-4.01, 1.4, 18.42], [-0.66, 8.78, 18.56], [-0.64, 5.58, 18.69], [-2.17, 10.33, 19.24], [-2.11, 3.99, 19.42], [-3.65, 8.41, 22.32], [-3.86, 1.76, 21.95], [-2.79, 6.6, 21.39], [-4.66, 3.89, 22.3], [-2.53, 10.76, 24.44], [-2.9, 5.07, 23.05], [-3.04, 8.56, 24.49], [-3.39, 0.94, 24.0], [-1.14, 7.27, 24.51], [-1.67, 2.35, 24.52], [0.11, 9.72, 6.98], [0.16, 4.65, 7.07], [1.6, 11.31, 7.65], [-11.11, 3.08, 7.75], [2.47, 7.18, 7.98], [0.38, 1.44, 8.7], [-9.02, 8.82, 8.95], [-9.0, 5.61, 9.01], [2.23, 10.38, 9.6], [-10.49, 4.01, 9.73], [2.02, 7.48, 11.78], [-10.69, 1.14, 11.96], [0.55, 5.89, 12.51], [0.57, 2.69, 12.64], [-8.85, 10.07, 12.78], [-10.93, 4.33, 13.62], [2.65, 8.43, 13.76], [-10.05, 0.15, 13.88], [-8.61, 6.88, 14.43], [-8.58, 1.75, 14.61], [-0.03, 9.72, 16.59], [0.0, 4.6, 16.77], [1.45, 11.32, 17.32], [-11.26, 3.04, 17.44], [2.33, 7.14, 17.59], [0.24, 1.4, 18.42], [-9.17, 8.78, 18.56], [-9.15, 5.58, 18.69], [2.09, 10.33, 19.24], [-10.63, 3.99, 19.42], [-0.04, 8.92, 21.74], [-12.21, 1.1, 22.01], [-0.35, 6.76, 21.69], [-0.48, 3.04, 22.59], [2.16, 10.76, 23.4], [0.69, 4.07, 24.19], [0.44, 9.2, 23.98], [-11.71, 0.01, 23.93], [2.13, 7.78, 24.18], [-10.09, 1.4, 24.53], [-9.73, 3.2, 35.96], [-7.13, 4.48, 36.22], [-7.13, 4.47, 33.13], [-9.73, 3.2, 33.13], [-9.72, 3.23, 30.15], [-7.14, 4.49, 30.1], [-7.13, 4.62, 26.32], [-9.7, 3.34, 27.28], [-0.75, 4.48, 35.96], [1.85, 5.75, 36.22], [1.85, 5.75, 33.13], [-0.75, 4.47, 33.13], [-0.73, 4.47, 30.24], [1.84, 5.76, 30.14], [1.75, 5.79, 26.14], [-0.72, 4.47, 27.35], [-4.54, 5.75, 35.96], [-1.95, 7.02, 36.22], [-1.95, 7.02, 33.13], [-4.54, 5.75, 33.13], [-4.55, 5.74, 30.25], [-1.94, 7.03, 30.14], [-1.95, 7.03, 27.17], [-4.51, 5.72, 27.37], [-6.95, 10.85, 35.96], [-8.52, 0.65, 36.22], [-8.52, 0.65, 33.13], [-6.95, 10.85, 33.13], [-6.95, 10.85, 30.17], [-8.53, 0.68, 30.04], [-8.42, 0.68, 26.63], [-6.99, 10.82, 27.24], [-2.14, 0.65, 35.96], [0.46, 1.93, 36.22], [0.46, 1.93, 33.13], [-2.14, 0.65, 33.13], [-2.12, 0.64, 30.18], [0.47, 1.93, 30.05], [0.58, 1.98, 26.45], [-2.1, 0.53, 27.25], [-5.93, 1.93, 35.96], [-3.34, 3.2, 36.22], [-3.34, 3.2, 33.13], [-5.93, 1.93, 33.13], [-5.93, 1.94, 30.21], [-3.33, 3.19, 30.03], [-3.31, 3.16, 26.84], [-5.89, 1.96, 27.36], [-8.34, 7.02, 35.96], [-5.74, 8.3, 36.22], [-5.74, 8.3, 33.13], [-8.34, 7.02, 33.13], [-8.36, 7.03, 30.11], [-5.76, 8.29, 30.04], [-5.69, 8.32, 26.85], [-8.44, 7.16, 27.18], [0.64, 8.3, 35.96], [3.24, 9.57, 36.22], [3.24, 9.57, 33.13], [0.64, 8.3, 33.13], [0.67, 8.32, 30.22], [3.25, 9.58, 30.15], [3.17, 9.62, 26.09], [0.72, 8.33, 27.36], [-3.15, 9.57, 35.96], [-0.56, 10.85, 36.22], [-0.56, 10.85, 33.13], [-3.15, 9.57, 33.13], [-3.15, 9.6, 30.3], [-0.55, 10.86, 30.04], [-0.63, 10.81, 26.65], [-3.16, 9.61, 27.5]], "relaxed_positions_A": [[-8.41, 9.72, 6.98], [-8.36, 4.65, 7.07], [-6.92, 11.31, 7.65], [-6.85, 3.08, 7.75], [-6.05, 7.18, 7.98], [-8.14, 1.44, 8.7], [-4.77, 8.82, 8.95], [-4.75, 5.61, 9.01], [-6.29, 10.38, 9.6], [-6.23, 4.01, 9.73], [-6.49, 7.48, 11.78], [-6.44, 1.14, 11.96], [-7.96, 5.89, 12.51], [-7.95, 2.69, 12.64], [-4.59, 10.07, 12.78], [-6.67, 4.33, 13.62], [-5.86, 8.43, 13.76], [-5.79, 0.15, 13.88], [-4.35, 6.88, 14.43], [-4.32, 1.75, 14.61], [-8.54, 9.72, 16.59], [-8.51, 4.6, 16.77], [-7.07, 11.32, 17.32], [-7.0, 3.04, 17.44], [-6.19, 7.14, 17.59], [-8.27, 1.4, 18.42], [-4.92, 8.78, 18.56], [-4.9, 5.58, 18.69], [-6.43, 10.33, 19.24], [-6.37, 3.99, 19.42], [-8.05, 7.29, 21.93], [-7.89, 3.26, 22.46], [-10.04, 6.46, 21.4], [-9.95, 4.39, 22.54], [-7.05, 9.99, 24.26], [-9.26, 5.38, 24.66], [-8.25, 7.39, 24.15], [-7.43, 2.56, 24.48], [-6.19, 6.75, 24.74], [-5.32, 3.53, 24.84], [-4.15, 9.72, 6.98], [-4.1, 4.65, 7.07], [-2.66, 11.31, 7.65], [-2.59, 3.08, 7.75], [-1.79, 7.18, 7.98], [-3.88, 1.44, 8.7], [-0.51, 8.82, 8.95], [-0.49, 5.61, 9.01], [-2.03, 10.38, 9.6], [-1.97, 4.01, 9.73], [-2.23, 7.48, 11.78], [-2.18, 1.14, 11.96], [-3.71, 5.89, 12.51], [-3.69, 2.69, 12.64], [-0.33, 10.07, 12.78], [-2.42, 4.33, 13.62], [-1.6, 8.43, 13.76], [-1.53, 0.15, 13.88], [-0.09, 6.88, 14.43], [-0.06, 1.75, 14.61], [-4.29, 9.72, 16.59], [-4.25, 4.6, 16.77], [-2.81, 11.32, 17.32], [-2.74, 3.04, 17.44], [-1.93, 7.14, 17.59], [-4.01, 1.4, 18.42], [-0.66, 8.78, 18.56], [-0.64, 5.58, 18.69], [-2.17, 10.33, 19.24], [-2.11, 3.99, 19.42], [-4.04, 8.75, 22.42], [-3.88, 2.14, 22.08], [-3.16, 6.82, 21.68], [-4.83, 4.17, 22.68], [-2.96, 11.16, 24.67], [-3.13, 5.4, 23.48], [-3.57, 8.98, 24.62], [-3.45, 1.15, 24.05], [-1.61, 7.9, 24.86], [-1.88, 2.63, 24.8], [0.11, 9.72, 6.98], [0.16, 4.65, 7.07], [1.6, 11.31, 7.65], [-11.11, 3.08, 7.75], [2.47, 7.18, 7.98], [0.38, 1.44, 8.7], [-9.02, 8.82, 8.95], [-9.0, 5.61, 9.01], [2.23, 10.38, 9.6], [-10.49, 4.01, 9.73], [2.02, 7.48, 11.78], [-10.69, 1.14, 11.96], [0.55, 5.89, 12.51], [0.57, 2.69, 12.64], [-8.85, 10.07, 12.78], [-10.93, 4.33, 13.62], [2.65, 8.43, 13.76], [-10.05, 0.15, 13.88], [-8.61, 6.88, 14.43], [-8.58, 1.75, 14.61], [-0.03, 9.72, 16.59], [0.0, 4.6, 16.77], [1.45, 11.32, 17.32], [-11.26, 3.04, 17.44], [2.33, 7.14, 17.59], [0.24, 1.4, 18.42], [-9.17, 8.78, 18.56], [-9.15, 5.58, 18.69], [2.09, 10.33, 19.24], [-10.63, 3.99, 19.42], [-0.34, 9.09, 21.83], [-12.43, 1.51, 22.36], [-0.68, 7.0, 21.69], [-0.63, 3.5, 23.02], [2.05, 10.95, 23.36], [0.39, 4.4, 24.78], [0.21, 9.56, 24.13], [-11.97, 0.58, 24.36], [1.62, 7.89, 24.46], [-10.26, 1.86, 24.89], [-9.92, 3.48, 36.25], [-7.32, 4.75, 36.51], [-7.32, 4.75, 33.42], [-9.92, 3.48, 33.41], [-9.92, 3.5, 30.5], [-7.33, 4.76, 30.35], [-7.29, 4.85, 26.69], [-9.87, 3.61, 27.67], [-0.94, 4.75, 36.25], [1.66, 6.03, 36.51], [1.65, 6.03, 33.42], [-0.94, 4.75, 33.41], [-0.93, 4.73, 30.56], [1.65, 6.04, 30.37], [1.6, 6.1, 26.74], [-0.97, 4.75, 27.72], [-4.73, 6.03, 36.25], [-2.14, 7.3, 36.51], [-2.14, 7.3, 33.42], [-4.73, 6.03, 33.41], [-4.75, 6.01, 30.54], [-2.14, 7.3, 30.44], [-2.17, 7.31, 27.5], [-4.73, 6.02, 27.67], [-7.14, 11.13, 36.25], [-8.71, 0.93, 36.51], [-8.71, 0.93, 33.42], [-7.14, 11.12, 33.41], [-7.15, 11.12, 30.47], [-8.72, 0.94, 30.32], [-8.68, 0.96, 26.99], [-7.17, 11.14, 27.6], [-2.33, 0.93, 36.25], [0.27, 2.2, 36.51], [0.26, 2.2, 33.42], [-2.33, 0.93, 33.41], [-2.32, 0.89, 30.42], [0.26, 2.19, 30.3], [0.33, 2.3, 26.89], [-2.33, 0.75, 27.45], [-6.12, 2.2, 36.25], [-3.53, 3.48, 36.51], [-3.53, 3.48, 33.42], [-6.12, 2.2, 33.41], [-6.13, 2.2, 30.51], [-3.53, 3.46, 30.28], [-3.54, 3.45, 27.15], [-6.1, 2.16, 27.61], [-8.53, 7.3, 36.25], [-5.93, 8.58, 36.51], [-5.93, 8.58, 33.42], [-8.53, 7.3, 33.41], [-8.53, 7.31, 30.44], [-5.93, 8.57, 30.33], [-5.93, 8.61, 26.87], [-8.59, 7.45, 27.53], [0.45, 8.58, 36.25], [3.05, 9.85, 36.51], [3.04, 9.85, 33.42], [0.45, 8.58, 33.41], [0.48, 8.6, 30.51], [3.06, 9.85, 30.47], [3.16, 9.82, 25.95], [0.49, 8.62, 27.66], [-3.34, 9.85, 36.25], [-0.75, 11.13, 36.51], [-0.75, 11.12, 33.42], [-3.34, 9.85, 33.41], [-3.35, 9.87, 30.57], [-0.76, 11.13, 30.35], [-0.87, 10.99, 26.75], [-3.4, 9.86, 27.75]], "largest_force_eV_per_A": 0.066}, "notes_on_the_results": {"known_limit": "Against measurements of liquid metals on crystals with a gap, this method's works of separation did worse than predicting no change. They are those of ideal, clean faces, and can be many times the measured ones, above all on diamond, SiC and nitrides. ", "warnings": ["The joined cell has rearranged, moving an atom of S in As₂S₃ by 3.6 Å and an atom of La in LaS by 1.6 Å, and another search could end elsewhere.", "The crystals have begun to react or mix, and the values include that. These atoms have lost at least half of their shortest bonds to their own crystal, and are bonded to the other: 3 S of As₂S₃ (from As to La)."]}, "run_times": ["structure search with the learned potential PET-MAD and D3 (192 atoms): 433 s on 16 vCPUs (AMD EPYC).", "r²SCAN+rVV10 potentials and edges of a bulk crystal in our DFT code (20 atoms): 8 s on 16 vCPUs (AMD EPYC).", "HSE06 band edges of a bulk crystal in our DFT code (20 atoms): 20 s on 16 vCPUs (AMD EPYC).", "r²SCAN+rVV10 relaxation of a slab in our DFT code, 4 runs (72 to 192 atoms): 153 to 2,552 s each on 16 vCPUs (Intel Xeon).", "r²SCAN+rVV10 single point of a slab in our DFT code (192 atoms): 237 s on 60 vCPUs (AMD EPYC).", "r²SCAN+rVV10 single point of a slab in our DFT code, 2 runs (72 to 120 atoms): 72 to 218 s each on 16 vCPUs (Intel Xeon)."]}